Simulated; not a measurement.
{"series": "Paramagnetic defects on a site of B in cubic BN, at the charge -2", "what_changes": "what is there (a small v is a vacancy)", "about": "These values are gathered from the members' own records, and the series may have further members that aren't given here. A pair of members is compared in the methods that have both. The methods disagree on it if two put it in opposite orders, each by more than any stated margin, and it's otherwise too close to tell if one is within that margin. Signs are counted likewise. A percentage is null where the mean size is within the margin. Agreement between methods doesn't show that they're right.", "quantities": [{"quantity": "the principal hyperfine coupling of ¹¹B, for the shell and along the axis where it's largest in HSE06, in MHz", "methods_and_checks": ["These are calculated by DFT in VASP, in HSE06, a dielectric-dependent PBE0, r²SCAN and PBEsol, all at HSE06's static structure, with no spin–orbit coupling. Even in the hybrids, a small isotropic part can be off by tens of per cent or more for that reason, as each record's tests on radicals show. Each cell has one k-point. For the same spin density a coupling goes as 1/S. Against measured couplings, HSE06's median error in size was 7% for nuclei other than transition-metal guests' own, which passed our check, and 39% for those, which missed it: d³ and d⁵ ions were too small, and the d⁷ and d⁸ ions of Co, Ni and Cu too large."], "members": [{"member": "Cr_B, S = 5/2", "HSE06": 4.46, "DD-PBE0": 4.44, "r²SCAN": 4.78, "PBEsol": 4.3}, {"member": "v_B, S = 1/2", "HSE06": -22.7, "DD-PBE0": -22.0, "r²SCAN": -24.3, "PBEsol": -12.7}], "agreement": {"margin": 1.0, "all methods": {"on_each_member's_sign": {"agree": 2, "disagree": 0}, "on_each_pair's_order": {"agree": 1, "disagree": 0}}, "DD-PBE0 against HSE06": {"on_each_member's_sign": {"agree": 2, "disagree": 0}, "on_each_pair's_order": {"agree": 1, "disagree": 0}, "mean_difference": 0.34, "mean_absolute_difference_as_percent_of_the_mean_size": 2.7, "mean_absolute_difference_in_changes_between_members_as_percent_of_their_mean_size": 2.7}, "r²SCAN against HSE06": {"on_each_member's_sign": {"agree": 2, "disagree": 0}, "on_each_pair's_order": {"agree": 1, "disagree": 0}, "mean_difference": -0.64, "mean_absolute_difference_as_percent_of_the_mean_size": 7.1, "mean_absolute_difference_in_changes_between_members_as_percent_of_their_mean_size": 7.1}, "PBEsol against HSE06": {"on_each_member's_sign": {"agree": 2, "disagree": 0}, "on_each_pair's_order": {"agree": 1, "disagree": 0}, "mean_difference": 4.92, "mean_absolute_difference_as_percent_of_the_mean_size": 37.4, "mean_absolute_difference_in_changes_between_members_as_percent_of_their_mean_size": 37.4}}}, {"quantity": "the principal hyperfine coupling of ¹⁴N, for the shell and along the axis where it's largest in HSE06, in MHz", "methods_and_checks": ["These are calculated by DFT in VASP, in HSE06, a dielectric-dependent PBE0, r²SCAN and PBEsol, all at HSE06's static structure, with no spin–orbit coupling. Even in the hybrids, a small isotropic part can be off by tens of per cent or more for that reason, as each record's tests on radicals show. Each cell has one k-point. For the same spin density a coupling goes as 1/S. Against measured couplings, HSE06's median error in size was 7% for nuclei other than transition-metal guests' own, which passed our check, and 39% for those, which missed it: d³ and d⁵ ions were too small, and the d⁷ and d⁸ ions of Co, Ni and Cu too large."], "members": [{"member": "Cr_B, S = 5/2", "HSE06": -2.52, "DD-PBE0": -2.47, "r²SCAN": -1.79, "PBEsol": -2.03}, {"member": "v_B, S = 1/2", "HSE06": 131.0, "DD-PBE0": 128.0, "r²SCAN": 139.0, "PBEsol": 77.2}], "agreement": {"margin": 1.0, "all methods": {"on_each_member's_sign": {"agree": 2, "disagree": 0}, "on_each_pair's_order": {"agree": 1, "disagree": 0}}, "DD-PBE0 against HSE06": {"on_each_member's_sign": {"agree": 2, "disagree": 0}, "on_each_pair's_order": {"agree": 1, "disagree": 0}, "mean_difference": -1.48, "mean_absolute_difference_as_percent_of_the_mean_size": 2.3, "mean_absolute_difference_in_changes_between_members_as_percent_of_their_mean_size": 2.3}, "r²SCAN against HSE06": {"on_each_member's_sign": {"agree": 2, "disagree": 0}, "on_each_pair's_order": {"agree": 1, "disagree": 0}, "mean_difference": 4.37, "mean_absolute_difference_as_percent_of_the_mean_size": 6.5, "mean_absolute_difference_in_changes_between_members_as_percent_of_their_mean_size": 5.4}, "PBEsol against HSE06": {"on_each_member's_sign": {"agree": 2, "disagree": 0}, "on_each_pair's_order": {"agree": 1, "disagree": 0}, "mean_difference": -26.7, "mean_absolute_difference_as_percent_of_the_mean_size": 40.7, "mean_absolute_difference_in_changes_between_members_as_percent_of_their_mean_size": 40.7}}}]}